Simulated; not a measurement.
{"material": "amorphous Si₆₅Y₂₁Ta₁₄ oxynitride with 11% N", "family": "silicate, aluminate and oxynitride glasses", "design": {"Al": 0, "Mg": 0, "Sr": 0, "La": 0, "Y": 21, "Sc": 0, "Ta": 14, "Ti": 0, "nitrogen": 11}, "nominal_atomic_percent": {"Si": 22.71, "Y": 7.34, "Ta": 4.89, "O": 57.91, "N": 7.16}, "method": "One small cell of this glass, which a learned potential quenched from the melt. r²SCAN in the DFT code relaxed the atoms without spin, in a cell whose volume the potential had set, and HSE06 was run on the result. A gap lies between a cell's highest filled and lowest empty levels at Γ, so tail and defect states count. The formation energy is from the elements' crystals and O₂ and N₂ molecules, with no correction. The quench is many orders of magnitude faster than any real melt's, and the glass has no hydrogen or pores, so a deposited film may be denser or lighter. This composition may crystallise, unmix or lose nitrogen when it is really melted.", "check_against_measurements": "None of these values has been checked against measurements.", "atoms_in_the_cell": {"N": 6, "O": 48, "Si": 19, "Ta": 4, "Y": 6}, "shows_crystalline_order": false, "formation_energy_ev_per_atom": -2.833, "r2scan_gap_ev": 3.827, "hse06_gap_ev": 4.837, "relaxation": {"converged": true, "steps": 15, "energy_change_ev": -0.293, "largest_force_left_ev_per_angstrom": 0.03}, "structure_from_the_learned_potential": {"cubic_cell_side_angstrom": 10.555, "positions_angstrom": {"N": [[7.695, 8.735, 6.191], [9.581, 3.377, 6.549], [0.226, 0.535, 1.841], [10.318, 8.31, 0.854], [5.727, 6.796, 2.025], [4.666, 4.333, 2.146]], "O": [[8.276, 2.384, 4.296], [5.082, 9.407, 6.465], [0.693, 6.298, 2.68], [2.018, 9.564, 0.372], [4.169, 2.807, 8.242], [7.28, 6.299, 4.733], [5.49, 6.761, 8.02], [0.426, 1.982, 5.248], [4.483, 8.895, 0.883], [3.088, 2.103, 3.592], [1.412, 9.073, 2.874], [6.851, 10.405, 9.516], [8.751, 7.994, 9.11], [4.367, 5.759, 10.372], [6.698, 0.374, 4.918], [7.423, 4.77, 7.936], [2.33, 2.123, 10.354], [3.091, 0.551, 6.89], [8.974, 5.997, 1.389], [2.957, 9.736, 4.726], [5.779, 2.562, 3.827], [3.81, 10.478, 9.352], [3.36, 7.898, 9.306], [6.922, 9.482, 1.465], [9.369, 7.76, 3.487], [8.204, 1.253, 0.936], [1.079, 1.716, 7.958], [10.289, 2.525, 10.553], [1.534, 4.453, 9.602], [4.96, 4.867, 5.027], [6.495, 7.542, 10.277], [3.785, 7.035, 4.336], [0.582, 8.801, 8.632], [5.732, 1.316, 0.949], [9.737, 4.953, 8.811], [5.953, 8.529, 4.143], [1.256, 3.897, 1.586], [9.232, 5.988, 6.408], [6.462, 2.631, 6.364], [1.632, 3.965, 6.907], [2.265, 4.72, 3.899], [6.659, 4.622, 0.485], [3.389, 5.466, 8.044], [0.146, 8.105, 5.954], [2.526, 8.435, 6.804], [10.229, 4.048, 3.76], [9.766, 10.462, 9.958], [1.124, 6.424, 7.713]], "Si": [[0.59, 2.708, 6.817], [0.962, 4.683, 2.946], [3.454, 9.696, 6.242], [8.968, 4.725, 7.429], [5.335, 5.413, 1.055], [0.819, 9.545, 1.46], [1.803, 5.043, 8.13], [6.776, 1.972, 4.978], [3.422, 9.212, 10.28], [1.198, 3.245, 0.093], [1.034, 7.973, 7.347], [6.863, 0.287, 0.491], [6.373, 9.439, 5.388], [9.821, 1.063, 0.57], [9.654, 3.013, 4.878], [9.946, 8.843, 9.772], [9.89, 7.112, 2.043], [4.213, 6.56, 8.97], [5.955, 8.217, 1.085]], "Ta": [[8.754, 7.427, 5.31], [2.985, 1.491, 8.616], [5.539, 6.662, 3.962], [3.997, 3.714, 3.743]], "Y": [[5.444, 4.326, 7.196], [6.704, 2.884, 1.843], [1.615, 0.645, 3.759], [8.159, 5.892, 9.972], [6.736, 8.651, 8.337], [1.829, 7.676, 4.369]]}}, "structure_relaxed_by_dft": {"cubic_cell_side_angstrom": 10.555, "positions_angstrom": {"N": [[7.65, 8.671, 6.111], [9.605, 3.365, 6.553], [0.264, 0.518, 1.789], [10.308, 8.289, 0.819], [5.856, 6.935, 1.996], [4.849, 4.701, 2.457]], "O": [[8.301, 2.312, 4.319], [5.057, 9.348, 6.416], [0.672, 6.255, 2.65], [1.994, 9.552, 0.282], [4.112, 2.756, 8.263], [7.22, 6.218, 4.693], [5.609, 6.637, 8.119], [0.494, 2.009, 5.228], [4.446, 8.999, 0.999], [3.185, 2.081, 3.605], [1.459, 9.058, 2.817], [6.848, 10.516, 9.523], [8.694, 8.022, 9.091], [4.303, 5.821, 10.478], [6.622, 0.327, 4.847], [7.427, 4.658, 7.949], [2.302, 2.076, 10.382], [3.085, 0.457, 6.968], [8.953, 5.967, 1.305], [2.901, 9.717, 4.73], [5.828, 2.6, 3.797], [3.92, 10.53, 9.44], [3.538, 7.982, 9.28], [6.911, 9.645, 1.476], [9.321, 7.676, 3.439], [8.246, 1.321, 0.952], [1.099, 1.732, 7.962], [10.277, 2.523, 10.5], [1.553, 4.416, 9.6], [4.841, 4.763, 5.2], [6.403, 7.726, 10.256], [3.778, 6.968, 4.371], [0.528, 8.806, 8.562], [5.793, 1.523, 0.951], [9.705, 4.972, 8.836], [5.891, 8.429, 4.074], [1.239, 3.838, 1.585], [9.15, 5.953, 6.429], [6.447, 2.558, 6.355], [1.657, 3.993, 6.913], [2.245, 4.644, 3.883], [6.584, 4.668, 0.46], [3.424, 5.491, 8.112], [0.14, 8.006, 5.901], [2.507, 8.369, 6.783], [10.192, 4.011, 3.732], [9.744, 10.453, 9.938], [1.101, 6.409, 7.776]], "Si": [[0.627, 2.722, 6.817], [0.943, 4.649, 2.934], [3.425, 9.642, 6.243], [8.963, 4.684, 7.462], [5.378, 5.564, 1.095], [0.824, 9.515, 1.416], [1.848, 5.047, 8.151], [6.761, 1.932, 4.958], [3.465, 9.248, 10.312], [1.189, 3.219, 0.078], [1.003, 7.934, 7.309], [6.869, 0.42, 0.488], [6.323, 9.366, 5.292], [9.836, 1.062, 0.538], [9.669, 2.978, 4.889], [9.918, 8.84, 9.735], [9.861, 7.068, 1.985], [4.286, 6.567, 9.027], [5.96, 8.379, 1.109]], "Ta": [[8.691, 7.338, 5.264], [2.976, 1.441, 8.668], [5.483, 6.518, 3.89], [4.029, 3.723, 3.83]], "Y": [[5.455, 4.246, 7.281], [6.861, 3.001, 1.887], [1.672, 0.663, 3.676], [8.061, 5.954, 9.887], [6.693, 8.768, 8.337], [1.837, 7.664, 4.335]]}}, "run_times": ["a learned potential's quench at 7 K/ps in LAMMPS, 4 melts to a run, 4 runs (398 to 401 atoms): 3,518 to 3,963 s each on 4 vCPUs (AMD EPYC).", "a learned potential's quench of 6 small cells in LAMMPS (80 atoms): 219 s on 4 vCPUs (AMD EPYC).", "r²SCAN relaxation, 6 runs (80 to 83 atoms): 29 to 152 s each on 16 vCPUs (AMD EPYC, Intel Xeon).", "r²SCAN single point, 6 runs (80 to 83 atoms): 11 to 19 s each on 16 vCPUs (Intel Xeon).", "HSE06 single point, 6 runs (80 to 83 atoms): 19 to 42 s each on 16 vCPUs (Intel Xeon)."]}